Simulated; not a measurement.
{"property": "segregation of a dopant, solute or vacancy to a planar fault", "host": "BN", "host_structure": "zinc-blende", "fault": "coherent twin boundary on (1 1 1)", "guest": "Zn on a site of B, at a charge of −1", "series": ["Guests on sites of B at the coherent twin boundary on (1 1 1) in zinc-blende BN"], "definition": "A segregation energy is that of the cell with the guest at a site, less that with it at the reference, 7.6 Å from the fault's middle. A negative one means that the fault binds the guest. The twin is a rotated one, which keeps the crystal's polarity. The cell has a uniform background of opposite charge, and no free carriers. The record is for this charge alone, which needn't be the stable one. The fault is polar: in r²SCAN an electron's potential energy steps by +0.04 eV across it, as the height rises towards the cation face. So a negative guest lies 0.040 eV higher anywhere above the fault, until free carriers screen the step. Its energies are shifted to count from the crystal on the other side, with the repeated cell's own field taken out. Every method takes r²SCAN's step, so they agree more than they otherwise would.", "method": "r²SCAN, with plane waves and PAW, in a fixed periodic cell of 384 sites, in which the faults lie 17 Å apart and the guest 8.8 Å from its images. The learned potential PET-MAD, which knows no charge, relaxed 24 starts, with the guest or its neighbours pushed off each site. r²SCAN relaxed every atom, from each ideal site, shaken and without symmetry. The plane waves faded out smoothly about a cutoff of 510 eV, with Gaussian smearing of 0.01 eV, and energies are taken to zero width. The k-mesh was 3×3×1, shifted off Γ. The DFT code's search for lower electronic states ran on each final structure, and included magnetic ones. HSE06 and PBEsol repeated the main sites as single points on r²SCAN's structures, at 480 and 480 eV. The structures were scaled by 0.999 for PBEsol, which brings the pure host to that functional's own volume. There is no spin–orbit coupling, and no vibration or temperature. Neighbours are listed out to 1.91 Å, or to 1.22 times the nearest one's distance if that is more.", "known_errors": "No segregation energy has been checked against a measurement. Wider or longer cells moved ten guests' energies by 0.003 eV (3%) on average, and at most by 0.019. A search with about three times the starts, and harder shakes, changed one of 32 cases drawn at random by over 0.01 eV: an interstitial H, by 0.08. None of those guests had a lone pair.", "segregation_energy_on_the_site_nearest_the_fault's_middle_eV": {"r2SCAN": -0.15, "HSE06": -0.148, "PBEsol": -0.142}, "agreement": "The methods agree on the sign. They span 0.008, or 5% of their mean size.", "sites": [{"height_ang": -0.79, "segregation_energy_eV": {"r2SCAN": -0.15, "HSE06": -0.148, "PBEsol": -0.142}, "r2SCAN": {"without_the_guest": {"stacking": "hexagonal", "neighbours_ang": "3 N at 1.564, 1 N at 1.576", "bader_charge_e": 2.26}, "neighbours_ang": "4 N at 1.817", "move_off_the_site_ang": 0.01, "bader_charge_e": 1.14, "gap_on_a_mesh_that_misses_the_band_edges_eV": 3.98}}, {"height_ang": 1.31, "segregation_energy_eV": {"r2SCAN": -0.118, "HSE06": -0.125, "PBEsol": -0.094}, "r2SCAN": {"without_the_guest": {"stacking": "cubic", "neighbours_ang": "4 N at 1.564", "bader_charge_e": 2.27}, "neighbours_ang": "1 N at 1.815, 3 N at 1.828", "move_off_the_site_ang": 0.0, "bader_charge_e": 1.16, "gap_on_a_mesh_that_misses_the_band_edges_eV": 3.97}}, {"height_ang": -2.88, "segregation_energy_eV": {"r2SCAN": 0.019}, "r2SCAN": {"without_the_guest": {"stacking": "cubic", "neighbours_ang": "4 N at 1.563", "bader_charge_e": 2.26}, "neighbours_ang": "4 N at 1.814", "move_off_the_site_ang": 0.0, "bader_charge_e": 1.15, "gap_on_a_mesh_that_misses_the_band_edges_eV": 3.9}}, {"height_ang": 3.39, "segregation_energy_eV": {"r2SCAN": 0.041}, "r2SCAN": {"without_the_guest": {"stacking": "cubic", "neighbours_ang": "4 N at 1.563", "bader_charge_e": 2.26}, "neighbours_ang": "4 N at 1.815", "move_off_the_site_ang": 0.0, "bader_charge_e": 1.14, "gap_on_a_mesh_that_misses_the_band_edges_eV": 3.88}}, {"height_ang": -7.04, "segregation_energy_eV": {"r2SCAN": 0.0}, "r2SCAN": {"without_the_guest": {"stacking": "cubic", "neighbours_ang": "4 N at 1.563", "bader_charge_e": 2.26}, "neighbours_ang": "4 N at 1.815", "move_off_the_site_ang": 0.0, "bader_charge_e": 1.14, "gap_on_a_mesh_that_misses_the_band_edges_eV": 3.8}}, {"height_ang": 7.56, "role": "the reference", "stands_at_eV": 0.04, "r2SCAN": {"without_the_guest": {"stacking": "cubic", "neighbours_ang": "4 N at 1.563", "bader_charge_e": 2.26}, "neighbours_ang": "4 N at 1.815", "move_off_the_site_ang": 0.0, "bader_charge_e": 1.14, "gap_on_a_mesh_that_misses_the_band_edges_eV": 3.79}}], "clean_fault_r2SCAN": {"energy_mJ_per_m2": 93.8, "expansion_along_the_normal_ang": 0.019, "volume_for_each_site_ang3": 5.89}, "perfect_crystal_r2SCAN": {"space_group": "F-43m (216)", "unstrained_cell_to_which_the_indices_refer": {"a_ang": 3.61, "b_ang": 3.61, "c_ang": 3.61, "alpha": 90.0, "beta": 90.0, "gamma": 90.0}, "bulk_modulus_at_fixed_shape_and_sites_GPa": 391, "unstrained_gap_eV": 5.0}, "structures_r2SCAN": {"about": "The atoms are those nearest the guest, in Å from it, with z along the fault's normal.", "cell_ang": [[7.657, -4.421, 0.0], [0.0, 8.842, 0.0], [0.0, 0.0, 33.382]], "at_a_height_of_-0.79_ang": ["Zn 0.000 0.000 0.000", "N 0.000 0.000 1.816", "N -1.475 0.852 -0.634", "N 0.000 -1.704 -0.634", "N 1.475 0.852 -0.634", "B 1.321 2.221 -0.045", "B 2.584 0.034 -0.045", "B -1.263 -2.255 -0.045", "B 1.263 -2.255 -0.045", "B -2.584 0.034 -0.045", "B -1.321 2.221 -0.045", "B -1.273 0.735 2.134", "B 0.000 -1.470 2.134", "B 1.273 0.735 2.134", "B -1.316 0.760 -2.122", "B 0.000 -1.519 -2.122", "B 1.316 0.760 -2.122"], "at_the_reference": ["Zn 0.000 0.000 0.000", "N 1.477 0.853 -0.621", "N 0.000 -1.705 -0.621", "N -1.477 0.853 -0.621", "N 0.000 0.000 1.816", "B -1.271 -0.734 2.127", "B 1.271 -0.734 2.127", "B 0.000 1.468 2.127", "B 1.319 2.223 -0.034", "B 2.584 0.031 -0.034", "B -1.265 -2.254 -0.034", "B 1.265 -2.254 -0.034", "B -2.584 0.031 -0.034", "B -1.319 2.223 -0.034", "B 1.317 0.760 -2.109", "B 0.000 -1.521 -2.109", "B -1.317 0.760 -2.109"]}, "run_times": ["r²SCAN relaxation of the perfect crystal, in the DFT code (2 atoms): 6 s on 8 vCPUs (AMD EPYC).", "r²SCAN relaxation of a fault, with single points of it and of the perfect crystal, in the DFT code, 2 runs (32 to 68 atoms): 139 to 460 s each on 16 vCPUs (Intel Xeon).", "a search of a guest's sites and forms on the learned potential PET-MAD (384 atoms): 525 s on 16 vCPUs (AMD EPYC).", "r²SCAN runs of the wide cell without a guest, in the DFT code, 2 runs (384 atoms): 57 to 224 s each on 16 vCPUs (AMD EPYC, Intel Xeon).", "r²SCAN relaxation and single point of a guest at one site, in the DFT code, 6 runs (384 atoms): 378 to 1,035 s each on 16 vCPUs (AMD EPYC, Intel Xeon).", "HSE06 single points on r²SCAN's structures, in the DFT code (384 atoms): 103 s on one H100.", "PBEsol search for the perfect crystal's volume, in the DFT code (2 atoms): 4 s on 8 vCPUs (AMD EPYC).", "PBEsol single points on r²SCAN's structures, in the DFT code, 3 runs (384 atoms): 182 to 258 s each on 16 vCPUs (AMD EPYC)."]}